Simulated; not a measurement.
{"material": "Pnma MoO₃(100) on Cc Cu₂SiSe₃(010)", "family": "junctions of semiconductors and insulators", "design": {"substrate": "Cu2SiSe3", "film": "MoO3", "fit": 1}, "method": "One abrupt interface between two stoichiometric slabs in vacuum, at 0 K, with the film strained to the substrate. Indices are on the axes of each space group's standard setting. Each crystal was relaxed beforehand in r²SCAN+rVV10 in VASP. The learned potential PET-MAD ranked its faces and endings, and with D3 chose the arrangement, and but for magnetic metals and some other magnets set the film's thinning and inner displacements and each slab's far face, which DFT holds as they are. r²SCAN+rVV10 in our DFT code (PAW, 480 eV, dipole correction) relaxed up to 6 Å on each side of the interface, and the same atoms of each slab alone, for up to three pairs of endings. The values are those of the pair with the highest work of separation less the cost of its two cuts, which is the potential's less what the bare slabs gain in DFT. Band edges are those of the unstrained bulk crystals in HSE06, plus any spin–orbit shift from r²SCAN in VASP, lined up by the atoms' potentials in each slab's middle, and followed to the interface along any field there.", "check_against_measurements": {"summary": "The valence offsets were compared with published measurements on 103 pairs, whatever face was measured, and the conduction offsets on 40, many of them derived from measured gaps. They were 0.91 and 0.93 eV off (root mean square). Half of the valence offsets were within 0.38 eV, but 19 missed by over 1 eV, and the worst by 3.9 eV. Sorted afterwards, those with a face that is said to be made neutral by a partly filled plane, or with a warning of a field, did no better than predicting no change, and those with a gap of over 6 eV were about 1.2 eV off. The work and the dipole are unchecked. About a fifth of the library was added after this comparison: most of its magnets, ordered alloys and semimetals, every crystal of over 24 atoms, and those with Pr, Nd or a noble gas.", "properties": {"valence offset": {"bar": "missed, with a mean error in a change of 0.92 eV, against a bar of 0.35 and 1.76 for predicting no change", "least_change_taken_as_resolved": "0.95 eV"}, "conduction offset": {"bar": "missed, with a mean error in a change of 0.70 eV, against a bar of 0.35 and 1.42 for predicting no change", "least_change_taken_as_resolved": "0.95 eV"}}}, "known_limit": "Our DFT code often warns that a k-mesh, which is shifted off Γ, lacks the crystal's symmetry. For 107 bulk crystals with that warning, the HSE06 gaps were within 0.1 eV of VASP's. Its effect on the slabs is untested.", "warnings": ["Nothing tests how far the two crystals would react in time, or whether this interface could be grown. Other faces, endings or oxygen contents can give very different values."], "caution": "Some of these results are doubtful; see the notes after them.", "substrate": {"formula": "Cu2SiSe3", "space_group": "Cc", "lattice_lengths_A": [6.653, 11.686, 6.659], "face": "(010)", "cells_in_the_ending": 1, "outer_planes_before_relaxing": "CuSiSe₂, Cu₂Se₂ at 2.0 Å", "on_the_relaxed_bare_face": "each element's outermost atom lies at a depth of 0.0 Å for Se, 1.0 Å for Cu and 1.0 Å for Si", "hse06_gap_eV": 1.41, "r2scan_rvv10_gap_without_spin_orbit_coupling_eV": 0.71, "spin_orbit_coupling_included": true, "bare_ionisation_energy_eV": 5.6, "bare_electron_affinity_eV": 4.19}, "film": {"formula": "MoO3", "space_group": "Pnma", "lattice_lengths_A": [13.616, 3.687, 3.901], "face": "(100)", "cells_in_the_ending": 1, "outer_planes_before_relaxing": "O, MoO at 1.8 Å, O at 2.2 Å", "on_the_relaxed_bare_face": "each element's outermost atom lies at a depth of 0.0 Å for O and 1.7 Å for Mo", "note": "The lattice lengths are the unstrained crystal's, and the bare levels the strained film's.", "hse06_gap_eV": 3.2, "r2scan_rvv10_gap_without_spin_orbit_coupling_eV": 2.25, "spin_orbit_coupling_included": true, "bare_ionisation_energy_eV": 9.54, "bare_electron_affinity_eV": 6.34}, "fit": "6 cells of MoO₃(100) on 2 of Cu₂SiSe₃(010), with [001] along [101], in 84.1 Å² and 240 atoms; the film is strained by −0.3% and −2.4% in the plane and +2.3% along its normal", "values": {"valence_offset_eV": -2.49, "conduction_offset_eV": -0.7, "work_of_separation_J_per_m2": 0.6, "shortest_distance_across_A": 1.67, "interface_dipole_eV": 1.46, "alignment": "staggered (type II), with the lower conduction edge in MoO₃ and the higher valence edge in Cu₂SiSe₃"}, "standard_errors": {"valence_offset_eV": 0.2, "conduction_offset_eV": 0.2, "interface_dipole_eV": 0.2}, "definitions": {"valence_offset_eV": "The film's valence edge less the substrate's.", "conduction_offset_eV": "The film's conduction edge less the substrate's.", "work_of_separation_J_per_m2": "The energy to part the interface into two relaxed slabs, with the film still strained.", "shortest_distance_across_A": "The shortest distance between an atom of the substrate and one of the film.", "interface_dipole_eV": "How far joining raises the film's levels against the substrate's, from where a common vacuum level puts them.", "standard_errors": "Rough allowances for tied endings, a field in a slab, charge in r²SCAN's bands or a semimetal's gap on the k-mesh. They aren't statistical, and leave out the method's own error."}, "search": ["the learned potential PET-MAD, with D3's dispersion, relaxed 32 placings, and has a work of separation of 0.73 J/m² for this one", "Cu₂SiSe₃ ends, before relaxing and in one cell of its face, in CuSiSe₂, Cu₂Se₂ at 2.0 Å", "MoO₃ ends, before relaxing and in one cell of its face, in O, MoO at 1.8 Å, O at 2.2 Å"], "other_endings": [], "bonding": "shortest distance across 1.67 Å (O–Si, the film's atom first); contacts within 1.17 times their covalent radii and 0.7 Å of both atoms' shortest: O–Si 2.4 per nm² at 1.67–1.68 Å, O–Cu 2.4 per nm² at 1.94–1.97 Å", "structure": {"cell_A": [[-4.545, 6.317, 0.0], [-8.761, -6.317, 0.0], [0.0, 0.0, 57.6]], "symbols": "Se Se Si Cu Se Cu Cu Se Cu Si Se Se Se Se Si Cu Se Cu Cu Se Cu Si Se Se Se Se Si Cu Se Cu Cu Se Cu Si Se Se Se Se Si Cu Se Cu Cu Se Cu Si Se Se Se Se Si Cu Se Cu Cu Se Cu Si Se Se Se Se Si Cu Se Cu Cu Se Cu Si Se Se Se Se Si Cu Se Cu Cu Se Cu Si Se Se Se Se Si Cu Se Cu Cu Se Cu Si Se Se O Mo O O O O Mo O O Mo O O O O Mo O O Mo O O O O Mo O O Mo O O O O Mo O O Mo O O O O Mo O O Mo O O O O Mo O O Mo O O O O Mo O O Mo O O O O Mo O O Mo O O O O Mo O O Mo O O O O Mo O O Mo O O O O Mo O O Mo O O O O Mo O O Mo O O O O Mo O O Mo O O O O Mo O O Mo O O O O Mo O O Mo O O O O Mo O O Mo O O O O Mo O O Mo O O O O Mo O", "substrate_atoms": 96, "positions_from_the_learned_potential_A": [[-10.94, -0.91, 6.99], [-8.69, -3.88, 7.15], [-10.57, -2.92, 7.84], [-12.74, 0.26, 7.99], [-3.25, 2.3, 9.14], [-10.05, -0.16, 9.09], [-5.55, 3.07, 9.23], [-7.69, -0.82, 9.36], [-2.29, 3.16, 11.15], [-4.44, 6.16, 11.18], [-11.03, -0.76, 11.2], [-8.75, -4.07, 11.26], [-7.71, -0.91, 13.1], [-3.3, 2.39, 13.17], [-5.47, 3.01, 13.17], [-9.98, -0.0, 13.2], [-8.72, -3.96, 15.01], [-13.25, -0.02, 15.05], [-10.98, -3.18, 15.16], [-10.99, -0.8, 15.2], [-5.6, 3.16, 17.01], [-9.85, -0.15, 17.03], [-7.68, -0.77, 17.04], [-3.33, 2.25, 17.1], [-11.03, -0.91, 18.94], [-8.74, -3.93, 19.01], [-10.91, -3.31, 19.02], [-4.54, 6.31, 19.04], [-3.29, 2.36, 20.85], [-9.92, -0.02, 20.89], [-5.54, 3.14, 21.0], [-7.67, -0.8, 21.04], [-2.27, 3.16, 22.85], [-13.18, -0.15, 22.88], [-11.01, -0.77, 22.88], [-8.76, -4.07, 22.95], [-7.63, -0.87, 24.82], [-3.38, 2.27, 24.75], [-5.51, 3.0, 24.9], [-9.91, 0.05, 24.84], [-8.79, -3.98, 26.54], [-13.24, -0.04, 26.57], [-2.28, 3.12, 26.64], [-11.03, -0.85, 26.7], [-5.17, 3.35, 28.48], [-9.99, -0.12, 28.59], [-7.89, -0.92, 28.65], [-2.97, 2.45, 28.75], [-4.29, -0.91, 6.99], [-6.58, 2.44, 7.15], [-8.46, 3.4, 7.84], [-6.09, 0.26, 7.99], [-9.91, 2.3, 9.14], [-3.4, -0.16, 9.09], [-7.66, -3.24, 9.23], [-5.58, 5.5, 9.36], [-4.4, -3.16, 11.15], [-6.55, -0.16, 11.18], [-4.37, -0.76, 11.2], [-6.65, 2.24, 11.26], [-5.6, 5.4, 13.1], [-9.96, 2.39, 13.17], [-7.58, -3.31, 13.17], [-3.33, -0.0, 13.2], [-6.61, 2.36, 15.01], [-6.6, -0.02, 15.05], [-8.87, 3.14, 15.16], [-4.34, -0.8, 15.2], [-7.71, -3.16, 17.01], [-3.2, -0.15, 17.03], [-5.58, 5.54, 17.04], [-9.98, 2.25, 17.1], [-4.38, -0.91, 18.94], [-6.63, 2.39, 19.01], [-8.8, 3.01, 19.02], [-6.65, -0.0, 19.04], [-9.94, 2.36, 20.85], [-3.27, -0.02, 20.89], [-7.65, -3.18, 21.0], [-5.56, 5.52, 21.04], [-8.93, 3.16, 22.85], [-6.53, -0.15, 22.88], [-4.36, -0.77, 22.88], [-6.65, 2.25, 22.95], [-5.69, 5.38, 24.72], [-9.91, 2.44, 24.88], [-7.53, -3.27, 24.83], [-3.55, -0.11, 25.06], [-6.59, 2.39, 26.79], [-6.54, -0.0, 26.94], [-8.88, 3.12, 26.99], [-4.29, -0.81, 27.2], [-7.69, -3.28, 28.49], [-2.88, 0.21, 28.76], [-5.33, 5.74, 28.67], [-10.08, 2.12, 28.75], [-7.38, -2.75, 50.61], [-7.48, -2.62, 48.95], [-8.49, -1.21, 48.72], [-8.75, -3.92, 48.36], [-9.59, 0.33, 46.52], [-9.86, -2.38, 46.18], [-10.87, -0.98, 45.95], [-10.95, -0.85, 44.28], [-8.36, -1.37, 43.62], [-8.27, -1.51, 41.96], [-9.55, 0.23, 41.73], [-9.92, -2.31, 41.38], [-8.43, -1.29, 39.55], [-8.81, -3.83, 39.2], [-10.09, -2.09, 38.97], [-10.0, -2.23, 37.3], [-7.41, -2.75, 36.66], [-7.52, -2.65, 35.01], [-8.54, -1.24, 34.74], [-8.8, -3.93, 34.33], [-9.65, 0.3, 32.41], [-9.89, -2.37, 31.96], [-10.86, -0.96, 31.81], [-10.77, -0.7, 29.98], [-9.65, 0.41, 50.61], [-9.75, 0.54, 48.95], [-6.21, -4.37, 48.72], [-11.02, -0.76, 48.36], [-7.32, -2.83, 46.52], [-12.13, 0.78, 46.18], [-8.6, -4.13, 45.95], [-8.68, -4.01, 44.28], [-10.63, 1.78, 43.62], [-10.55, 1.65, 41.96], [-7.28, -2.92, 41.73], [-7.65, -5.46, 41.38], [-10.71, 1.86, 39.55], [-11.08, -0.67, 39.2], [-7.81, -5.25, 38.97], [-7.73, -5.39, 37.3], [-9.68, 0.41, 36.66], [-9.78, 0.51, 35.01], [-6.27, -4.42, 34.74], [-11.06, -0.79, 34.32], [-7.35, -2.88, 32.45], [-12.16, 0.74, 31.96], [-8.6, -4.15, 31.85], [-8.64, -3.91, 30.15], [-1.54, 1.46, 50.61], [-1.64, 1.59, 48.95], [-2.65, 3.0, 48.72], [-2.91, 0.29, 48.36], [-3.75, 4.54, 46.52], [-4.02, 1.83, 46.18], [-5.03, 3.23, 45.95], [-5.11, 3.36, 44.28], [-2.52, 2.84, 43.62], [-2.43, 2.7, 41.96], [-3.71, 4.45, 41.73], [-4.08, 1.91, 41.38], [-2.59, 2.92, 39.55], [-2.96, 0.38, 39.2], [-4.25, 2.12, 38.97], [-4.16, 1.98, 37.3], [-1.57, 1.46, 36.66], [-1.63, 1.58, 35.01], [-2.66, 2.98, 34.73], [-2.91, 0.3, 34.3], [-3.73, 4.55, 32.26], [-4.02, 1.79, 32.18], [-5.06, 3.18, 32.08], [-5.52, 3.16, 30.43], [-3.81, 4.62, 50.61], [-3.91, 4.75, 48.95], [-0.37, -0.16, 48.72], [-5.18, 3.45, 48.36], [-1.48, 1.39, 46.52], [-6.29, 4.99, 46.18], [-2.76, 0.08, 45.95], [-2.84, 0.2, 44.28], [-4.79, 5.99, 43.62], [-4.7, 5.86, 41.96], [-1.44, 1.29, 41.73], [-1.81, -1.25, 41.38], [-4.87, 6.08, 39.55], [-5.24, 3.54, 39.2], [-1.97, -1.04, 38.97], [-1.89, -1.17, 37.3], [-3.84, 4.62, 36.66], [-3.9, 4.75, 35.01], [-0.38, -0.16, 34.73], [-5.17, 3.48, 34.34], [-1.51, 1.36, 32.32], [-6.32, 4.97, 32.23], [-2.82, 0.02, 32.14], [-3.27, -0.09, 30.36], [-4.46, -0.64, 50.61], [-4.56, -0.51, 48.95], [-5.57, 0.9, 48.72], [-5.83, -1.82, 48.36], [-6.67, 2.44, 46.52], [-6.94, -0.27, 46.18], [-7.95, 1.13, 45.95], [-8.03, 1.25, 44.28], [-5.44, 0.73, 43.62], [-5.35, 0.6, 41.96], [-6.63, 2.34, 41.73], [-7.0, -0.2, 41.38], [-5.51, 0.81, 39.55], [-5.89, -1.73, 39.2], [-7.17, 0.01, 38.97], [-7.08, -0.12, 37.3], [-4.49, -0.64, 36.66], [-4.59, -0.53, 35.01], [-5.57, 0.9, 34.78], [-5.88, -1.84, 34.43], [-6.67, 2.41, 32.76], [-6.97, -0.32, 32.28], [-7.92, 1.15, 32.09], [-7.75, 1.45, 30.44], [-6.73, 2.52, 50.61], [-6.83, 2.65, 48.95], [-3.29, -2.26, 48.72], [-8.1, 1.34, 48.36], [-4.4, -0.72, 46.52], [-9.21, 2.88, 46.18], [-5.68, -2.03, 45.95], [-5.76, -1.9, 44.28], [-7.71, 3.89, 43.62], [-7.63, 3.76, 41.96], [-4.36, -0.82, 41.73], [-4.73, -3.36, 41.38], [-7.79, 3.97, 39.55], [-8.16, 1.43, 39.2], [-4.89, -3.15, 38.97], [-4.81, -3.28, 37.3], [-6.76, 2.51, 36.66], [-6.85, 2.64, 35.01], [-3.3, -2.25, 34.78], [-8.16, 1.33, 34.42], [-4.44, -0.74, 32.72], [-9.22, 2.86, 32.25], [-5.68, -2.03, 32.05], [-5.6, -1.74, 30.4]], "relaxed_positions_A": [[-10.94, -0.91, 6.99], [-8.69, -3.88, 7.15], [-10.57, -2.92, 7.84], [-12.74, 0.26, 7.99], [-3.25, 2.3, 9.14], [-10.05, -0.16, 9.09], [-5.55, 3.07, 9.23], [-7.69, -0.82, 9.36], [-2.29, 3.16, 11.15], [-4.44, 6.16, 11.18], [-11.03, -0.76, 11.2], [-8.75, -4.07, 11.26], [-7.71, -0.91, 13.1], [-3.3, 2.39, 13.17], [-5.47, 3.01, 13.17], [-9.98, -0.0, 13.2], [-8.72, -3.96, 15.01], [-13.25, -0.02, 15.05], [-10.98, -3.18, 15.16], [-10.99, -0.8, 15.2], [-5.6, 3.16, 17.01], [-9.85, -0.15, 17.03], [-7.68, -0.77, 17.04], [-3.33, 2.25, 17.1], [-11.03, -0.91, 18.94], [-8.74, -3.93, 19.01], [-10.91, -3.31, 19.02], [-4.54, 6.31, 19.04], [-3.29, 2.36, 20.85], [-9.92, -0.02, 20.89], [-5.54, 3.14, 21.0], [-7.67, -0.8, 21.04], [-2.27, 3.16, 22.85], [-13.18, -0.15, 22.88], [-11.01, -0.77, 22.88], [-8.76, -4.07, 22.95], [-7.63, -0.87, 24.84], [-3.36, 2.28, 24.76], [-5.51, 2.99, 24.9], [-9.91, 0.03, 24.86], [-8.75, -3.99, 26.56], [-13.23, -0.03, 26.56], [-2.23, 3.11, 26.63], [-11.03, -0.86, 26.73], [-5.2, 3.35, 28.48], [-10.03, -0.15, 28.67], [-7.91, -0.94, 28.68], [-2.99, 2.46, 28.73], [-4.29, -0.91, 6.99], [-6.58, 2.44, 7.15], [-8.46, 3.4, 7.84], [-6.09, 0.26, 7.99], [-9.91, 2.3, 9.14], [-3.4, -0.16, 9.09], [-7.66, -3.24, 9.23], [-5.58, 5.5, 9.36], [-4.4, -3.16, 11.15], [-6.55, -0.16, 11.18], [-4.37, -0.76, 11.2], [-6.65, 2.24, 11.26], [-5.6, 5.4, 13.1], [-9.96, 2.39, 13.17], [-7.58, -3.31, 13.17], [-3.33, -0.0, 13.2], [-6.61, 2.36, 15.01], [-6.6, -0.02, 15.05], [-8.87, 3.14, 15.16], [-4.34, -0.8, 15.2], [-7.71, -3.16, 17.01], [-3.2, -0.15, 17.03], [-5.58, 5.54, 17.04], [-9.98, 2.25, 17.1], [-4.38, -0.91, 18.94], [-6.63, 2.39, 19.01], [-8.8, 3.01, 19.02], [-6.65, -0.0, 19.04], [-9.94, 2.36, 20.85], [-3.27, -0.02, 20.89], [-7.65, -3.18, 21.0], [-5.56, 5.52, 21.04], [-8.93, 3.16, 22.85], [-6.53, -0.15, 22.88], [-4.36, -0.77, 22.88], [-6.65, 2.25, 22.95], [-5.68, 5.38, 24.74], [-9.89, 2.42, 24.88], [-7.52, -3.28, 24.82], [-3.49, -0.11, 25.05], [-6.59, 2.38, 26.8], [-6.57, -0.01, 26.96], [-8.89, 3.09, 27.01], [-4.3, -0.82, 27.16], [-7.74, -3.29, 28.58], [-2.9, 0.21, 28.72], [-5.33, 5.75, 28.67], [-10.13, 2.1, 28.75], [-7.37, -2.76, 50.58], [-7.46, -2.63, 48.92], [-8.47, -1.23, 48.69], [-8.74, -3.94, 48.33], [-9.58, 0.32, 46.49], [-9.85, -2.4, 46.15], [-10.85, -0.99, 45.91], [-10.94, -0.87, 44.25], [-8.35, -1.39, 43.59], [-8.26, -1.53, 41.92], [-9.54, 0.22, 41.7], [-9.91, -2.32, 41.35], [-8.42, -1.31, 39.52], [-8.79, -3.85, 39.17], [-10.07, -2.11, 38.94], [-9.99, -2.24, 37.27], [-7.39, -2.77, 36.63], [-7.5, -2.65, 34.97], [-8.54, -1.25, 34.75], [-8.79, -3.94, 34.32], [-9.61, 0.3, 32.53], [-9.89, -2.36, 32.01], [-10.89, -0.92, 31.91], [-10.78, -0.71, 30.07], [-9.64, 0.39, 50.58], [-9.73, 0.52, 48.92], [-6.2, -4.38, 48.69], [-11.01, -0.78, 48.33], [-7.31, -2.84, 46.49], [-12.12, 0.76, 46.15], [-8.58, -4.15, 45.91], [-8.67, -4.03, 44.25], [-10.62, 1.77, 43.59], [-10.53, 1.63, 41.92], [-7.26, -2.94, 41.7], [-7.64, -5.48, 41.35], [-10.69, 1.85, 39.52], [-11.06, -0.69, 39.17], [-7.8, -5.27, 38.94], [-7.72, -5.4, 37.27], [-9.67, 0.39, 36.63], [-9.77, 0.51, 34.97], [-6.27, -4.42, 34.75], [-11.06, -0.79, 34.26], [-7.33, -2.9, 32.55], [-12.14, 0.75, 31.99], [-8.63, -4.12, 31.91], [-8.66, -3.9, 30.22], [-1.52, 1.45, 50.58], [-1.62, 1.58, 48.92], [-2.63, 2.98, 48.69], [-2.9, 0.27, 48.33], [-3.74, 4.53, 46.49], [-4.01, 1.81, 46.15], [-5.01, 3.22, 45.91], [-5.1, 3.34, 44.25], [-2.5, 2.82, 43.59], [-2.42, 2.69, 41.92], [-3.7, 4.43, 41.7], [-4.07, 1.89, 41.35], [-2.58, 2.9, 39.52], [-2.95, 0.36, 39.17], [-4.23, 2.1, 38.94], [-4.15, 1.97, 37.27], [-1.55, 1.44, 36.63], [-1.63, 1.58, 34.97], [-2.66, 2.99, 34.74], [-2.91, 0.3, 34.32], [-3.73, 4.53, 32.38], [-4.02, 1.8, 32.14], [-5.08, 3.22, 32.04], [-5.51, 3.15, 30.39], [-3.8, 4.61, 50.58], [-3.89, 4.74, 48.92], [-0.36, -0.17, 48.69], [-5.17, 3.43, 48.33], [-1.47, 1.37, 46.49], [-6.28, 4.97, 46.15], [-2.74, 0.06, 45.91], [-2.83, 0.18, 44.25], [-4.78, 5.98, 43.59], [-4.69, 5.84, 41.92], [-1.42, 1.27, 41.7], [-1.79, -1.27, 41.35], [-4.85, 6.06, 39.52], [-5.22, 3.52, 39.17], [-1.96, -1.06, 38.94], [-1.88, -1.19, 37.27], [-3.82, 4.6, 36.63], [-3.9, 4.74, 34.97], [-0.37, -0.16, 34.74], [-5.17, 3.48, 34.35], [-1.49, 1.35, 32.46], [-6.32, 5.0, 32.15], [-2.85, 0.07, 32.09], [-3.3, -0.09, 30.31], [-4.45, -0.66, 50.58], [-4.54, -0.53, 48.92], [-5.55, 0.88, 48.69], [-5.82, -1.83, 48.33], [-6.66, 2.42, 46.49], [-6.93, -0.29, 46.15], [-7.93, 1.11, 45.91], [-8.02, 1.24, 44.25], [-5.42, 0.71, 43.59], [-5.34, 0.58, 41.92], [-6.62, 2.32, 41.7], [-6.99, -0.22, 41.35], [-5.5, 0.79, 39.52], [-5.87, -1.74, 39.17], [-7.15, -0.0, 38.94], [-7.07, -0.14, 37.27], [-4.47, -0.66, 36.63], [-4.58, -0.53, 34.97], [-5.56, 0.91, 34.78], [-5.88, -1.82, 34.45], [-6.65, 2.39, 32.75], [-6.97, -0.3, 32.26], [-7.95, 1.19, 32.05], [-7.79, 1.46, 30.41], [-6.72, 2.5, 50.58], [-6.81, 2.63, 48.92], [-3.28, -2.28, 48.69], [-8.09, 1.32, 48.33], [-4.39, -0.74, 46.49], [-9.2, 2.87, 46.15], [-5.66, -2.05, 45.91], [-5.75, -1.92, 44.25], [-7.7, 3.87, 43.59], [-7.61, 3.74, 41.92], [-4.34, -0.84, 41.7], [-4.71, -3.38, 41.35], [-7.77, 3.95, 39.52], [-8.14, 1.42, 39.17], [-4.88, -3.16, 38.94], [-4.8, -3.3, 37.27], [-6.75, 2.5, 36.63], [-6.84, 2.64, 34.97], [-3.29, -2.25, 34.77], [-8.15, 1.34, 34.44], [-4.41, -0.76, 32.73], [-9.23, 2.87, 32.25], [-5.72, -1.99, 32.04], [-5.62, -1.78, 30.39]], "largest_force_eV_per_A": 0.077}, "notes_on_the_results": {"warnings": ["In r²SCAN's narrower gaps the two crystals' bands overlap, so charge that passes between them may make the offsets too small."]}, "run_times": ["structure search with the learned potential PET-MAD and D3 (240 atoms): 605 s on 16 vCPUs (AMD EPYC).", "r²SCAN+rVV10 potentials and edges of a bulk crystal in our DFT code, 2 runs (12 to 16 atoms): 6 to 14 s each on 16 vCPUs (AMD EPYC).", "HSE06 band edges of a bulk crystal in our DFT code, 2 runs (12 to 16 atoms): 13 to 31 s each on 16 vCPUs (AMD EPYC, Intel Xeon).", "r²SCAN+rVV10 relaxation of a slab in our DFT code, 3 runs (96 to 240 atoms): 156 to 2,422 s each on 16 vCPUs (AMD EPYC).", "r²SCAN+rVV10 single point of a slab in our DFT code, 3 runs (96 to 240 atoms): 94 to 609 s each on 16 vCPUs (AMD EPYC, Intel Xeon)."]}